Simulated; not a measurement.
{"series": "The 180° wall on (11-20), the armchair inversion boundary, in GaN, on its own relaxed lattice, with a defect at (0.333, 0.667, 0) of the non-polar parent's cell, in a supercell of 240 sites", "what_changes": "the defect", "about": "These values are gathered from the members' own records, and the series may have further members that aren't given here. A pair of members is compared in the methods that have both. The methods disagree on it if two put it in opposite orders, each by more than any stated margin, and it's otherwise too close to tell if one is within that margin. Signs are counted likewise. A percentage is null where the mean size is within the margin. Agreement between methods doesn't show that they're right.", "quantities": [{"quantity": "the defect's binding energy to the wall, in eV", "methods_and_checks": ["Plane-wave PAW DFT at 0 K in the DFT code. The structures are r²SCAN+rVV10's, and the other methods are single points on those, scaled to their own lattices. No measured binding energy was found. In cells of 1.5 to 2.25 times the area, those of 54 cases in wurtzites changed on average by 7% of their mean size (one more took another form), three in PbTiO₃ by 27% and nine in HfO₂ by 23%."], "members": [{"member": "B in place of Ga, neutral", "r²SCAN+rVV10": 0.256, "r²SCAN": 0.265, "PBEsol": 0.244, "LDA": 0.244, "HSE06": 0.277}, {"member": "Mg in place of Ga, with a charge of −1", "r²SCAN+rVV10": 0.037, "r²SCAN": 0.03, "PBEsol": 0.03, "LDA": 0.042, "HSE06": 0.026}, {"member": "Sc in place of Ga, neutral", "r²SCAN+rVV10": 0.122, "r²SCAN": 0.112, "PBEsol": 0.124, "LDA": 0.141, "HSE06": 0.107}, {"member": "Si in place of Ga, with a charge of +1", "r²SCAN+rVV10": 0.131, "r²SCAN": 0.135, "PBEsol": 0.123, "LDA": 0.124, "HSE06": 0.136}, {"member": "Y in place of Ga, neutral", "r²SCAN+rVV10": 0.128, "r²SCAN": 0.11, "PBEsol": 0.124, "LDA": 0.144, "HSE06": 0.108}], "agreement": {"margin": 0.02, "all methods": {"on_each_member's_sign": {"agree": 5, "disagree": 0}, "on_each_pair's_order": {"agree": 7, "disagree": 0, "too_close_to_tell": 3}}, "r²SCAN against r²SCAN+rVV10": {"on_each_member's_sign": {"agree": 5, "disagree": 0}, "on_each_pair's_order": {"agree": 7, "disagree": 0, "too_close_to_tell": 3}, "mean_difference": -0.0044, "mean_absolute_difference_as_percent_of_the_mean_size": 7.1, "mean_absolute_difference_in_changes_between_members_as_percent_of_their_mean_size": 15.2}, "PBEsol against r²SCAN+rVV10": {"on_each_member's_sign": {"agree": 5, "disagree": 0}, "on_each_pair's_order": {"agree": 7, "disagree": 0, "too_close_to_tell": 3}, "mean_difference": -0.0058, "mean_absolute_difference_as_percent_of_the_mean_size": 4.9, "mean_absolute_difference_in_changes_between_members_as_percent_of_their_mean_size": 7.2}, "LDA against r²SCAN+rVV10": {"on_each_member's_sign": {"agree": 5, "disagree": 0}, "on_each_pair's_order": {"agree": 7, "disagree": 0, "too_close_to_tell": 3}, "mean_difference": 0.0042, "mean_absolute_difference_as_percent_of_the_mean_size": 8.8, "mean_absolute_difference_in_changes_between_members_as_percent_of_their_mean_size": 19.0}, "HSE06 against r²SCAN+rVV10": {"on_each_member's_sign": {"agree": 5, "disagree": 0}, "on_each_pair's_order": {"agree": 7, "disagree": 0, "too_close_to_tell": 3}, "mean_difference": -0.004, "mean_absolute_difference_as_percent_of_the_mean_size": 10.7, "mean_absolute_difference_in_changes_between_members_as_percent_of_their_mean_size": 22.8}}}, {"quantity": "the barrier of the step through the defect, as the mean of its two directions, less the clean wall's, in eV", "methods_and_checks": ["Plane-wave PAW DFT at 0 K in the DFT code. The structures are r²SCAN+rVV10's, and the other methods are single points on those, scaled to their own lattices. These barriers are for a periodic cell, and none has been checked against a measurement. In AlN eight defects' effects on one changed by 100% of their mean size, on average, in a cell of twice the area. The wall was held flat, so that all the rows of atoms in one plane reverse together. A wall that moves row by row meets lower barriers."], "members": [{"member": "B in place of Ga, neutral", "r²SCAN+rVV10": -0.017, "r²SCAN": -0.032, "PBEsol": -0.018, "LDA": -0.011, "HSE06": -0.037}, {"member": "Mg in place of Ga, with a charge of −1", "r²SCAN+rVV10": -0.078, "r²SCAN": -0.071, "PBEsol": -0.073, "LDA": -0.086, "HSE06": -0.07}, {"member": "Sc in place of Ga, neutral", "r²SCAN+rVV10": -0.196, "r²SCAN": -0.187, "PBEsol": -0.19, "LDA": -0.206, "HSE06": -0.182}, {"member": "Si in place of Ga, with a charge of +1", "r²SCAN+rVV10": 0.545, "r²SCAN": 0.551, "PBEsol": 0.441, "LDA": 0.438, "HSE06": 0.558}, {"member": "Y in place of Ga, neutral", "r²SCAN+rVV10": -0.272, "r²SCAN": -0.26, "PBEsol": -0.266, "LDA": -0.285, "HSE06": -0.256}], "agreement": {"margin": 0.02, "all methods": {"on_each_member's_sign": {"agree": 4, "disagree": 0, "too_close_to_tell": 1}, "on_each_pair's_order": {"agree": 10, "disagree": 0}}, "r²SCAN against r²SCAN+rVV10": {"on_each_member's_sign": {"agree": 4, "disagree": 0, "too_close_to_tell": 1}, "on_each_pair's_order": {"agree": 10, "disagree": 0}, "mean_difference": 0.0038, "mean_absolute_difference_as_percent_of_the_mean_size": 4.4, "mean_absolute_difference_in_changes_between_members_as_percent_of_their_mean_size": 3.1}, "PBEsol against r²SCAN+rVV10": {"on_each_member's_sign": {"agree": 4, "disagree": 0, "too_close_to_tell": 1}, "on_each_pair's_order": {"agree": 10, "disagree": 0}, "mean_difference": -0.0176, "mean_absolute_difference_as_percent_of_the_mean_size": 11.0, "mean_absolute_difference_in_changes_between_members_as_percent_of_their_mean_size": 12.5}, "LDA against r²SCAN+rVV10": {"on_each_member's_sign": {"agree": 4, "disagree": 0, "too_close_to_tell": 1}, "on_each_pair's_order": {"agree": 10, "disagree": 0}, "mean_difference": -0.0264, "mean_absolute_difference_as_percent_of_the_mean_size": 13.0, "mean_absolute_difference_in_changes_between_members_as_percent_of_their_mean_size": 12.7}, "HSE06 against r²SCAN+rVV10": {"on_each_member's_sign": {"agree": 4, "disagree": 0, "too_close_to_tell": 1}, "on_each_pair's_order": {"agree": 10, "disagree": 0}, "mean_difference": 0.0062, "mean_absolute_difference_as_percent_of_the_mean_size": 6.4, "mean_absolute_difference_in_changes_between_members_as_percent_of_their_mean_size": 4.3}}}, {"quantity": "the highest climb to pass the defect, in the harder direction, less the clean wall's barrier, in eV", "methods_and_checks": ["Plane-wave PAW DFT at 0 K in the DFT code. The structures are r²SCAN+rVV10's, and the other methods are single points on those, scaled to their own lattices. These barriers are for a periodic cell, and none has been checked against a measurement. In AlN eight defects' effects on one changed by 100% of their mean size, on average, in a cell of twice the area. The wall was held flat, so that all the rows of atoms in one plane reverse together. A wall that moves row by row meets lower barriers."], "members": [{"member": "B in place of Ga, neutral", "r²SCAN+rVV10": 0.256, "r²SCAN": 0.265, "PBEsol": 0.244, "LDA": 0.244, "HSE06": 0.277}, {"member": "Mg in place of Ga, with a charge of −1", "r²SCAN+rVV10": 0.043, "r²SCAN": 0.042, "PBEsol": 0.039, "LDA": 0.042, "HSE06": 0.043}, {"member": "Sc in place of Ga, neutral", "r²SCAN+rVV10": 0.141, "r²SCAN": 0.13, "PBEsol": 0.139, "LDA": 0.16, "HSE06": 0.125}, {"member": "Si in place of Ga, with a charge of +1", "r²SCAN+rVV10": 0.545, "r²SCAN": 0.551, "PBEsol": 0.441, "LDA": 0.438, "HSE06": 0.558}, {"member": "Y in place of Ga, neutral", "r²SCAN+rVV10": 0.146, "r²SCAN": 0.125, "PBEsol": 0.142, "LDA": 0.166, "HSE06": 0.12}], "agreement": {"margin": 0.02, "all methods": {"on_each_member's_sign": {"agree": 5, "disagree": 0}, "on_each_pair's_order": {"agree": 9, "disagree": 0, "too_close_to_tell": 1}}, "r²SCAN against r²SCAN+rVV10": {"on_each_member's_sign": {"agree": 5, "disagree": 0}, "on_each_pair's_order": {"agree": 9, "disagree": 0, "too_close_to_tell": 1}, "mean_difference": -0.0036, "mean_absolute_difference_as_percent_of_the_mean_size": 4.2, "mean_absolute_difference_in_changes_between_members_as_percent_of_their_mean_size": 6.9}, "PBEsol against r²SCAN+rVV10": {"on_each_member's_sign": {"agree": 5, "disagree": 0}, "on_each_pair's_order": {"agree": 9, "disagree": 0, "too_close_to_tell": 1}, "mean_difference": -0.0252, "mean_absolute_difference_as_percent_of_the_mean_size": 11.1, "mean_absolute_difference_in_changes_between_members_as_percent_of_their_mean_size": 18.9}, "LDA against r²SCAN+rVV10": {"on_each_member's_sign": {"agree": 5, "disagree": 0}, "on_each_pair's_order": {"agree": 9, "disagree": 0, "too_close_to_tell": 1}, "mean_difference": -0.0162, "mean_absolute_difference_as_percent_of_the_mean_size": 14.1, "mean_absolute_difference_in_changes_between_members_as_percent_of_their_mean_size": 25.5}, "HSE06 against r²SCAN+rVV10": {"on_each_member's_sign": {"agree": 5, "disagree": 0}, "on_each_pair's_order": {"agree": 9, "disagree": 0, "too_close_to_tell": 1}, "mean_difference": -0.0016, "mean_absolute_difference_as_percent_of_the_mean_size": 6.7, "mean_absolute_difference_in_changes_between_members_as_percent_of_their_mean_size": 11.0}}}]}